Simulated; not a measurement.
{"formula": "RaSr3Pd2O4F4", "space_group": "P4mm", "property": "magnetic ground state among collinear orders", "method": {"name": "r²SCAN", "program": "dft", "known_error": "On oxides and halides that come out as metals without a U in our tests, it told rightly whether a magnet has a net moment or is an antiferromagnet in 25 of 44, and gave moments to 32 of 38 that have no magnetic order."}, "notes": ["The moments are spins alone, and a site's is that within a sphere whose radius is about 0.4 of its atom's shortest bond.", "A label such as Pd1 counts that element's sites, in the structure's order.", "The values with spin–orbit coupling rest on a further run, with no atom moved and the spins started along c. All the others leave it out.", "Nearly all the compounds of Ra from which the hull is built are copies of like elements' compounds, so a missing competing phase is likelier than usual.", "This is the lowest state found from seven collinear starts.", "Without a U, r²SCAN can turn an insulating oxide or halide with moments into a metal.", "r²SCAN can give a metal moments that are too large, or that the real one lacks, and can choose the wrong order."], "caution": "Some of these results are doubtful; see the notes after them.", "structure": {"cell": {"a": 4.08, "c": 13.301}, "sites": [["Ra", "1a", 0, 0, 0], ["Sr", "1a", 0, 0, 0.2818], ["Sr", "1b", 0.5, 0.5, 0.4977], ["Sr", "1b", 0.5, 0.5, 0.7603], ["Pd", "1a", 0, 0, 0.6251], ["Pd", "1b", 0.5, 0.5, 0.1412], ["O", "2c", 0.5, 0, 0.1582], ["O", "2c", 0.5, 0, 0.6308], ["F", "2c", 0.5, 0, 0.3919], ["F", "2c", 0.5, 0, 0.8678]], "relaxed_in": "r²SCAN", "starting_structure": "a guess, made by putting other elements into another crystal's structure, with its cell estimated from like compounds, by learned potentials and a fit to DFT's volumes"}, "values": {"magnetic_order": "ferromagnetic", "kind_of_order_is_decided_in_this_method": false, "net_moment_μB_per_formula_unit": 0.18, "magnetisation_T": 0.009, "site_moments_μB": {"Pd1": 0.09, "O2": 0.04}, "spin_polarisation_at_fermi_level_percent": -59, "with_spin_orbit": {"net_spin_moment_μB_per_formula_unit": 0.17}, "without_it_on_the_same_k_points": {"net_spin_moment_μB_per_formula_unit": 0.24}}, "ground_state": {"method": "r²SCAN", "program": "dft", "energy_above_hull_meV_per_atom": 73}, "notes_on_the_results": {"notes": ["Its moments are too faint for the states to be ranked, so the kind of order isn't decided.", "The polarisation is averaged over about 0.1 eV, and is negative since it favours the minority spin.", "The pairs that O bridges at over 140° are Pd–O–Pd at 4.08 Å (176°)."]}}